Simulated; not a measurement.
{"material": "P3m1 CuScS₂(11-20) on Imma MgB₇(011)", "family": "junctions of semiconductors and insulators", "design": {"substrate": "MgB7", "film": "CuScS2", "fit": 1}, "method": "One abrupt interface between two stoichiometric slabs in vacuum, at 0 K, with the film strained to the substrate. Indices are on the axes of each space group's standard setting. Each crystal was relaxed beforehand in r²SCAN+rVV10 in VASP. The learned potential PET-MAD ranked its faces and endings, and with D3 chose the arrangement, and but for magnetic metals and some other magnets set the film's thinning and inner displacements and each slab's far face, which DFT holds as they are. r²SCAN+rVV10 in our DFT code (PAW, 480 eV, dipole correction) relaxed up to 6 Å on each side of the interface, and the same atoms of each slab alone, for up to three pairs of endings. The values are those of the pair with the highest work of separation less the cost of its two cuts, which is the potential's less what the bare slabs gain in DFT. Band edges are those of the unstrained bulk crystals in HSE06, plus any spin–orbit shift from r²SCAN in VASP, lined up by the atoms' potentials in each slab's middle, and followed to the interface along any field there.", "check_against_measurements": {"summary": "The valence offsets were compared with published measurements on 103 pairs, whatever face was measured, and the conduction offsets on 40, many of them derived from measured gaps. They were 0.91 and 0.93 eV off (root mean square). Half of the valence offsets were within 0.38 eV, but 19 missed by over 1 eV, and the worst by 3.9 eV. Sorted afterwards, those with a face that is said to be made neutral by a partly filled plane, or with a warning of a field, did no better than predicting no change, and those with a gap of over 6 eV were about 1.2 eV off. The work and the dipole are unchecked. About a fifth of the library was added after this comparison: most of its magnets, ordered alloys and semimetals, every crystal of over 24 atoms, and those with Pr, Nd or a noble gas.", "properties": {"valence offset": {"bar": "missed, with a mean error in a change of 0.92 eV, against a bar of 0.35 and 1.76 for predicting no change", "least_change_taken_as_resolved": "0.95 eV"}, "conduction offset": {"bar": "missed, with a mean error in a change of 0.70 eV, against a bar of 0.35 and 1.42 for predicting no change", "least_change_taken_as_resolved": "0.95 eV"}}}, "known_limit": "Our DFT code often warns that a k-mesh, which is shifted off Γ, lacks the crystal's symmetry. For 107 bulk crystals with that warning, the HSE06 gaps were within 0.1 eV of VASP's. Its effect on the slabs is untested.", "warnings": ["Only those faces of MgB₇ that have small cells were tried, so it may have one of lower energy.", "Nothing tests how far the two crystals would react in time, or whether this interface could be grown. Other faces, endings or oxygen contents can give very different values."], "caution": "Some of these results are doubtful; see the notes after them.", "substrate": {"formula": "MgB7", "space_group": "Imma", "lattice_lengths_A": [5.954, 10.416, 8.092], "face": "(011)", "cells_in_the_ending": 1, "outer_planes_before_relaxing": "MgB₅, B₄ at 1.1 Å, B at 1.3 Å, B at 2.0 Å", "on_the_relaxed_bare_face": "each element's outermost atom lies at a depth of 0.0 Å for B and 0.2 Å for Mg", "hse06_gap_eV": 2.15, "r2scan_rvv10_gap_without_spin_orbit_coupling_eV": 1.67, "spin_orbit_coupling_included": false, "bare_ionisation_energy_eV": 5.93, "bare_electron_affinity_eV": 3.77}, "film": {"formula": "CuScS2", "space_group": "P3m1", "lattice_lengths_A": [3.725, 3.725, 5.982], "face": "(11-20)", "cells_in_the_ending": 1, "outer_planes_before_relaxing": "CuScS₂, CuScS₂ at 1.9 Å", "on_the_relaxed_bare_face": "each element's outermost atom lies at a depth of 0.0 Å for S, 0.4 Å for Sc and 0.6 Å for Cu", "note": "The lattice lengths are the unstrained crystal's, and the bare levels the strained film's.", "hse06_gap_eV": 1.85, "r2scan_rvv10_gap_without_spin_orbit_coupling_eV": 1.05, "spin_orbit_coupling_included": true, "bare_ionisation_energy_eV": 5.42, "bare_electron_affinity_eV": 3.58}, "fit": "2 cells of CuScS₂(11-20) on 2 of MgB₇(011), with [0001] along [100], in 78.5 Å² and 288 atoms; the film is strained by +2.2% and −0.5% in the plane and −0.5% along its normal", "values": {"valence_offset_eV": -0.16, "conduction_offset_eV": -0.46, "work_of_separation_J_per_m2": 1.91, "shortest_distance_across_A": 1.96, "interface_dipole_eV": -0.66, "alignment": "staggered (type II), with the lower conduction edge in CuScS₂ and the higher valence edge in MgB₇"}, "standard_errors": {}, "definitions": {"valence_offset_eV": "The film's valence edge less the substrate's.", "conduction_offset_eV": "The film's conduction edge less the substrate's.", "work_of_separation_J_per_m2": "The energy to part the interface into two relaxed slabs, with the film still strained.", "shortest_distance_across_A": "The shortest distance between an atom of the substrate and one of the film.", "interface_dipole_eV": "How far joining raises the film's levels against the substrate's, from where a common vacuum level puts them."}, "search": ["the learned potential PET-MAD, with D3's dispersion, relaxed 32 placings, and has a work of separation of 2.04 J/m² for this one", "MgB₇ ends, before relaxing and in one cell of its face, in MgB₅, B₄ at 1.1 Å, B at 1.3 Å, B at 2.0 Å", "CuScS₂ ends, before relaxing and in one cell of its face, in CuScS₂, CuScS₂ at 1.9 Å"], "other_endings": [], "bonding": "shortest distance across 1.96 Å (S–B, the film's atom first); contacts within 1.17 times their covalent radii and 0.7 Å of both atoms' shortest: S–B 5.1 per nm² at 1.96–2.21 Å, Cu–B 5.1 per nm² at 2.06–2.23 Å, Sc–B 7.6 per nm² at 2.36–2.68 Å, S–Mg 2.5 per nm² at 2.54–2.58 Å, Sc–Mg 1.3 per nm² at 3.03 Å", "structure": {"cell_A": [[5.954, 0.0, 0.0], [0.0, 13.19, 0.0], [0.0, 0.0, 53.76]], "symbols": "B B Mg B B B B B B B B B B B B Mg Mg B B B B B B B B B B B B Mg B B B B Mg B B B B B B B B B B B B Mg Mg B B B B B B B B B B B B Mg B B B B Mg B B B B B B B B B B B B Mg Mg B B B B B B B B B B B B Mg B B B B Mg B B B B B B B B B B B B Mg Mg B B B B B B B B B B B B Mg B B B B Mg B B B B B B B B B B B B Mg Mg B B B B B B B B B B B B Mg B B B B Mg B B B B B B B B B B B B Mg Mg B B B B B B B B B B B B Mg B B Cu Sc S S Cu Sc S S Cu Sc S S Cu Sc S S Cu Sc S S Cu Sc S S Cu Sc S S Cu Sc S S Cu Sc S S Cu Sc S S Cu Sc S S Cu Sc S S Cu Sc S S Cu Sc S S Cu Sc S S Cu Sc S S Cu Sc S S Cu Sc S S Cu Sc S S Cu Sc S S Cu Sc S S Cu Sc S S Cu Sc S S Cu Sc S S", "substrate_atoms": 192, "positions_from_the_learned_potential_A": [[3.83, 2.18, 6.84], [2.13, 2.18, 6.84], [3.0, 4.42, 6.98], [1.6, 0.4, 6.89], [4.36, 0.41, 6.89], [5.95, 5.99, 7.13], [0.0, 0.29, 7.42], [2.98, 1.0, 7.76], [0.91, 2.99, 7.81], [5.04, 2.99, 7.81], [0.0, 4.53, 8.05], [5.95, 1.72, 8.63], [1.45, 4.09, 9.09], [4.51, 4.1, 9.09], [2.98, 4.87, 9.23], [4.44, 6.51, 9.18], [1.51, 6.5, 9.18], [2.98, 1.47, 9.53], [4.49, 2.37, 9.48], [1.47, 2.37, 9.48], [0.0, 4.81, 9.9], [0.0, 1.98, 10.48], [5.04, 3.52, 10.75], [0.92, 3.52, 10.75], [2.98, 5.56, 10.83], [5.95, 6.39, 10.79], [0.0, 0.64, 11.56], [4.45, 6.16, 11.68], [1.51, 6.16, 11.68], [2.98, 1.88, 11.74], [2.05, 4.41, 11.83], [3.9, 4.41, 11.83], [0.93, 0.48, 13.1], [5.03, 0.48, 13.1], [0.0, 3.01, 13.2], [1.51, 5.32, 13.25], [4.45, 5.32, 13.25], [2.98, 4.25, 13.38], [0.0, 5.15, 14.11], [2.98, 5.94, 14.12], [3.9, 1.35, 14.21], [2.05, 1.35, 14.21], [2.98, 2.88, 14.44], [2.98, 0.07, 15.07], [4.45, 2.5, 15.45], [1.51, 2.5, 15.45], [0.0, 3.37, 15.5], [1.49, 4.93, 15.66], [4.47, 4.93, 15.66], [2.98, 6.49, 15.83], [1.51, 0.77, 15.88], [4.45, 0.77, 15.88], [2.98, 3.19, 16.26], [2.98, 0.38, 16.88], [2.05, 1.92, 17.12], [3.9, 1.92, 17.12], [0.0, 3.92, 17.2], [2.98, 4.71, 17.22], [0.0, 5.6, 17.95], [1.47, 4.53, 18.07], [4.48, 4.53, 18.07], [0.0, 0.25, 18.13], [5.03, 2.78, 18.22], [0.93, 2.78, 18.22], [0.93, 5.45, 19.49], [5.03, 5.45, 19.49], [2.98, 1.38, 19.59], [4.48, 3.69, 19.64], [1.47, 3.69, 19.64], [0.0, 2.62, 19.77], [2.98, 3.48, 20.54], [0.0, 4.3, 20.51], [3.9, 6.32, 20.58], [2.06, 6.32, 20.58], [5.95, 1.28, 20.84], [2.98, 5.04, 21.44], [1.46, 0.9, 21.83], [4.49, 0.88, 21.84], [2.98, 1.78, 21.85], [4.48, 3.33, 22.12], [1.5, 3.34, 22.18], [0.0, 4.92, 22.16], [1.53, 5.76, 22.23], [4.43, 5.75, 22.24], [5.94, 1.56, 22.68], [2.98, 5.35, 23.31], [5.02, 0.27, 23.48], [0.9, 0.29, 23.45], [3.02, 2.28, 23.61], [0.01, 3.05, 23.82], [2.95, 3.9, 24.31], [4.38, 2.92, 24.57], [1.61, 2.82, 24.58], [0.18, 5.62, 24.26], [2.08, 1.09, 24.43], [3.85, 0.99, 24.5], [0.85, 8.77, 6.84], [5.11, 8.77, 6.84], [0.02, 11.01, 6.98], [4.58, 7.0, 6.89], [1.38, 7.01, 6.89], [2.98, 12.58, 7.13], [2.98, 6.88, 7.42], [0.0, 7.6, 7.76], [3.89, 9.58, 7.81], [2.07, 9.58, 7.81], [2.98, 11.12, 8.05], [2.98, 8.31, 8.63], [4.43, 10.69, 9.09], [1.53, 10.69, 9.09], [0.0, 11.46, 9.23], [1.46, 13.1, 9.18], [4.49, 13.1, 9.18], [0.0, 8.07, 9.53], [1.51, 8.96, 9.48], [4.44, 8.96, 9.48], [2.98, 11.4, 9.9], [2.98, 8.57, 10.48], [2.06, 10.12, 10.75], [3.9, 10.12, 10.75], [5.95, 12.15, 10.83], [2.98, 12.98, 10.79], [2.98, 7.23, 11.56], [1.47, 12.76, 11.68], [4.48, 12.76, 11.68], [0.0, 8.47, 11.74], [5.03, 11.0, 11.83], [0.93, 11.0, 11.83], [3.9, 7.08, 13.1], [2.05, 7.08, 13.1], [2.98, 9.61, 13.2], [4.48, 11.92, 13.25], [1.47, 11.92, 13.25], [0.0, 10.85, 13.38], [2.98, 11.74, 14.11], [0.0, 12.53, 14.12], [0.93, 7.94, 14.21], [5.03, 7.94, 14.21], [0.0, 9.47, 14.44], [0.0, 6.67, 15.07], [1.47, 9.09, 15.45], [4.48, 9.09, 15.45], [2.98, 9.96, 15.5], [4.47, 11.52, 15.66], [1.49, 11.52, 15.66], [0.0, 13.08, 15.83], [4.48, 7.36, 15.88], [1.47, 7.36, 15.88], [0.0, 9.78, 16.26], [0.0, 6.98, 16.88], [5.03, 8.51, 17.12], [0.93, 8.51, 17.12], [2.98, 10.51, 17.2], [0.0, 11.3, 17.22], [2.98, 12.2, 17.95], [4.45, 11.13, 18.07], [1.51, 11.13, 18.07], [2.98, 6.84, 18.13], [2.05, 9.37, 18.22], [3.9, 9.37, 18.22], [3.9, 12.04, 19.49], [2.05, 12.04, 19.49], [0.0, 7.98, 19.59], [1.51, 10.29, 19.64], [4.45, 10.29, 19.64], [2.98, 9.22, 19.77], [5.95, 10.09, 20.51], [2.97, 10.91, 20.51], [0.92, 12.93, 20.57], [5.03, 12.93, 20.58], [2.98, 7.86, 20.82], [5.95, 11.65, 21.41], [4.44, 7.48, 21.82], [1.52, 7.49, 21.81], [5.94, 8.36, 21.83], [1.47, 9.93, 22.1], [4.46, 9.93, 22.07], [2.97, 11.47, 22.22], [4.48, 12.34, 22.24], [1.45, 12.34, 22.22], [2.98, 8.17, 22.65], [5.94, 11.94, 23.25], [2.06, 6.92, 23.46], [3.91, 6.9, 23.47], [5.92, 8.92, 23.55], [2.97, 9.72, 23.67], [0.0, 10.51, 24.21], [1.4, 9.5, 24.49], [4.52, 9.57, 24.49], [2.56, 11.93, 24.46], [5.06, 7.7, 24.51], [0.9, 7.8, 24.45], [2.4, 10.88, 46.28], [5.7, 0.41, 46.49], [4.41, 11.56, 46.92], [1.15, 9.07, 46.84], [2.06, 1.5, 44.98], [5.65, 10.31, 45.12], [4.31, 1.53, 44.86], [1.32, 12.44, 44.96], [2.13, 11.31, 43.07], [5.69, 0.37, 43.03], [4.38, 11.37, 43.1], [1.25, 9.17, 43.08], [2.09, 1.45, 41.24], [5.68, 10.25, 41.24], [4.35, 1.48, 41.24], [1.28, 12.46, 41.24], [2.09, 11.34, 39.39], [5.68, 0.36, 39.39], [4.35, 11.37, 39.39], [1.28, 9.17, 39.39], [2.09, 1.45, 37.54], [5.68, 10.25, 37.54], [4.35, 1.48, 37.54], [1.28, 12.46, 37.54], [2.09, 11.34, 35.69], [5.68, 0.36, 35.69], [4.35, 11.37, 35.69], [1.28, 9.17, 35.69], [2.09, 1.45, 33.83], [5.68, 10.25, 33.83], [4.35, 1.48, 33.83], [1.28, 12.46, 33.84], [2.09, 11.34, 31.98], [5.68, 0.36, 31.98], [4.35, 11.37, 31.98], [1.28, 9.17, 31.98], [2.15, 1.41, 30.2], [5.71, 10.26, 30.16], [4.39, 1.48, 30.08], [1.28, 12.47, 30.18], [2.21, 11.28, 28.44], [5.78, 0.37, 28.28], [4.44, 11.41, 28.25], [1.38, 9.11, 28.32], [1.91, 1.6, 26.4], [0.04, 10.36, 26.59], [4.3, 1.68, 26.29], [1.45, 12.49, 26.66], [2.4, 4.28, 46.28], [5.7, 7.0, 46.49], [4.41, 4.96, 46.92], [1.15, 2.47, 46.84], [2.06, 8.09, 44.98], [5.65, 3.72, 45.12], [4.31, 8.13, 44.86], [1.32, 5.84, 44.96], [2.13, 4.72, 43.07], [5.69, 6.96, 43.03], [4.38, 4.78, 43.1], [1.25, 2.57, 43.08], [2.09, 8.05, 41.24], [5.68, 3.66, 41.24], [4.35, 8.07, 41.24], [1.28, 5.87, 41.24], [2.09, 4.75, 39.39], [5.68, 6.96, 39.39], [4.35, 4.77, 39.39], [1.28, 2.57, 39.39], [2.09, 8.05, 37.54], [5.68, 3.66, 37.54], [4.35, 8.07, 37.54], [1.28, 5.87, 37.54], [2.09, 4.75, 35.69], [5.68, 6.96, 35.69], [4.35, 4.77, 35.69], [1.28, 2.57, 35.69], [2.09, 8.05, 33.83], [5.68, 3.66, 33.83], [4.35, 8.07, 33.83], [1.28, 5.87, 33.84], [2.09, 4.75, 31.98], [5.68, 6.96, 31.98], [4.35, 4.77, 31.98], [1.28, 2.57, 31.98], [2.15, 8.0, 30.19], [5.67, 3.68, 30.14], [4.39, 8.07, 30.07], [1.29, 5.87, 30.13], [2.19, 4.74, 28.29], [5.76, 6.91, 28.27], [4.44, 4.77, 28.17], [1.34, 2.56, 28.36], [1.93, 8.22, 26.18], [0.07, 3.6, 26.44], [4.31, 8.39, 26.17], [1.3, 5.87, 26.53]], "relaxed_positions_A": [[3.83, 2.18, 6.84], [2.13, 2.18, 6.84], [3.0, 4.42, 6.98], [1.6, 0.4, 6.89], [4.36, 0.41, 6.89], [5.95, 5.99, 7.13], [0.0, 0.29, 7.42], [2.98, 1.0, 7.76], [0.91, 2.99, 7.81], [5.04, 2.99, 7.81], [0.0, 4.53, 8.05], [5.95, 1.72, 8.63], [1.45, 4.09, 9.09], [4.51, 4.1, 9.09], [2.98, 4.87, 9.23], [4.44, 6.51, 9.18], [1.51, 6.5, 9.18], [2.98, 1.47, 9.53], [4.49, 2.37, 9.48], [1.47, 2.37, 9.48], [0.0, 4.81, 9.9], [0.0, 1.98, 10.48], [5.04, 3.52, 10.75], [0.92, 3.52, 10.75], [2.98, 5.56, 10.83], [5.95, 6.39, 10.79], [0.0, 0.64, 11.56], [4.45, 6.16, 11.68], [1.51, 6.16, 11.68], [2.98, 1.88, 11.74], [2.05, 4.41, 11.83], [3.9, 4.41, 11.83], [0.93, 0.48, 13.1], [5.03, 0.48, 13.1], [0.0, 3.01, 13.2], [1.51, 5.32, 13.25], [4.45, 5.32, 13.25], [2.98, 4.25, 13.38], [0.0, 5.15, 14.11], [2.98, 5.94, 14.12], [3.9, 1.35, 14.21], [2.05, 1.35, 14.21], [2.98, 2.88, 14.44], [2.98, 0.07, 15.07], [4.45, 2.5, 15.45], [1.51, 2.5, 15.45], [0.0, 3.37, 15.5], [1.49, 4.93, 15.66], [4.47, 4.93, 15.66], [2.98, 6.49, 15.83], [1.51, 0.77, 15.88], [4.45, 0.77, 15.88], [2.98, 3.19, 16.26], [2.98, 0.38, 16.88], [2.05, 1.92, 17.12], [3.9, 1.92, 17.12], [0.0, 3.92, 17.2], [2.98, 4.71, 17.22], [0.0, 5.6, 17.95], [1.47, 4.53, 18.07], [4.48, 4.53, 18.07], [0.0, 0.25, 18.13], [5.03, 2.78, 18.22], [0.93, 2.78, 18.22], [0.93, 5.45, 19.49], [5.03, 5.45, 19.49], [2.98, 1.38, 19.59], [4.48, 3.69, 19.64], [1.47, 3.69, 19.64], [0.0, 2.62, 19.77], [2.97, 3.49, 20.54], [0.01, 4.29, 20.5], [3.9, 6.32, 20.58], [2.06, 6.32, 20.58], [5.96, 1.28, 20.83], [2.98, 5.05, 21.45], [1.47, 0.91, 21.85], [4.5, 0.9, 21.86], [2.99, 1.78, 21.87], [4.5, 3.34, 22.15], [1.5, 3.36, 22.23], [0.0, 4.96, 22.12], [1.53, 5.76, 22.23], [4.43, 5.75, 22.25], [5.96, 1.54, 22.68], [2.97, 5.34, 23.31], [5.05, 0.27, 23.51], [0.91, 0.28, 23.48], [3.02, 2.23, 23.68], [0.02, 2.99, 23.89], [2.98, 3.88, 24.32], [4.39, 2.89, 24.57], [1.6, 2.75, 24.61], [0.12, 5.59, 24.26], [2.09, 1.02, 24.5], [3.87, 0.94, 24.58], [0.85, 8.77, 6.84], [5.11, 8.77, 6.84], [0.02, 11.01, 6.98], [4.58, 7.0, 6.89], [1.38, 7.01, 6.89], [2.98, 12.58, 7.13], [2.98, 6.88, 7.42], [0.0, 7.6, 7.76], [3.89, 9.58, 7.81], [2.07, 9.58, 7.81], [2.98, 11.12, 8.05], [2.98, 8.31, 8.63], [4.43, 10.69, 9.09], [1.53, 10.69, 9.09], [0.0, 11.46, 9.23], [1.46, 13.1, 9.18], [4.49, 13.1, 9.18], [0.0, 8.07, 9.53], [1.51, 8.96, 9.48], [4.44, 8.96, 9.48], [2.98, 11.4, 9.9], [2.98, 8.57, 10.48], [2.06, 10.12, 10.75], [3.9, 10.12, 10.75], [5.95, 12.15, 10.83], [2.98, 12.98, 10.79], [2.98, 7.23, 11.56], [1.47, 12.76, 11.68], [4.48, 12.76, 11.68], [0.0, 8.47, 11.74], [5.03, 11.0, 11.83], [0.93, 11.0, 11.83], [3.9, 7.08, 13.1], [2.05, 7.08, 13.1], [2.98, 9.61, 13.2], [4.48, 11.92, 13.25], [1.47, 11.92, 13.25], [0.0, 10.85, 13.38], [2.98, 11.74, 14.11], [0.0, 12.53, 14.12], [0.93, 7.94, 14.21], [5.03, 7.94, 14.21], [0.0, 9.47, 14.44], [0.0, 6.67, 15.07], [1.47, 9.09, 15.45], [4.48, 9.09, 15.45], [2.98, 9.96, 15.5], [4.47, 11.52, 15.66], [1.49, 11.52, 15.66], [0.0, 13.08, 15.83], [4.48, 7.36, 15.88], [1.47, 7.36, 15.88], [0.0, 9.78, 16.26], [0.0, 6.98, 16.88], [5.03, 8.51, 17.12], [0.93, 8.51, 17.12], [2.98, 10.51, 17.2], [0.0, 11.3, 17.22], [2.98, 12.2, 17.95], [4.45, 11.13, 18.07], [1.51, 11.13, 18.07], [2.98, 6.84, 18.13], [2.05, 9.37, 18.22], [3.9, 9.37, 18.22], [3.9, 12.04, 19.49], [2.05, 12.04, 19.49], [0.0, 7.98, 19.59], [1.51, 10.29, 19.64], [4.45, 10.29, 19.64], [2.98, 9.22, 19.77], [5.95, 10.12, 20.51], [2.97, 10.9, 20.51], [0.93, 12.94, 20.58], [5.03, 12.94, 20.59], [2.98, 7.85, 20.81], [5.95, 11.67, 21.43], [4.44, 7.48, 21.82], [1.52, 7.49, 21.82], [5.95, 8.34, 21.87], [1.47, 9.93, 22.15], [4.47, 9.94, 22.12], [2.98, 11.51, 22.19], [4.49, 12.35, 22.26], [1.46, 12.35, 22.23], [2.98, 8.15, 22.64], [5.95, 11.94, 23.26], [2.06, 6.91, 23.48], [3.9, 6.89, 23.49], [5.92, 8.9, 23.62], [2.97, 9.64, 23.74], [0.01, 10.51, 24.27], [1.4, 9.46, 24.55], [4.52, 9.55, 24.51], [2.48, 11.82, 24.49], [5.05, 7.68, 24.56], [0.9, 7.75, 24.51], [2.4, 10.86, 46.33], [5.7, 0.39, 46.54], [4.41, 11.54, 46.97], [1.15, 9.05, 46.9], [2.05, 1.48, 45.03], [5.65, 10.29, 45.17], [4.31, 1.52, 44.91], [1.32, 12.42, 45.01], [2.13, 11.29, 43.13], [5.69, 0.35, 43.08], [4.38, 11.36, 43.15], [1.24, 9.15, 43.13], [2.09, 1.43, 41.29], [5.68, 10.23, 41.3], [4.35, 1.46, 41.29], [1.28, 12.45, 41.3], [2.09, 11.32, 39.44], [5.68, 0.34, 39.44], [4.35, 11.35, 39.44], [1.28, 9.15, 39.44], [2.09, 1.43, 37.59], [5.68, 10.23, 37.59], [4.35, 1.46, 37.59], [1.28, 12.45, 37.59], [2.09, 11.32, 35.74], [5.68, 0.34, 35.74], [4.35, 11.35, 35.74], [1.28, 9.15, 35.74], [2.09, 1.43, 33.88], [5.68, 10.23, 33.89], [4.35, 1.46, 33.88], [1.28, 12.45, 33.89], [2.09, 11.32, 32.03], [5.68, 0.34, 32.03], [4.35, 11.35, 32.03], [1.28, 9.15, 32.03], [2.13, 1.38, 30.25], [5.71, 10.23, 30.2], [4.37, 1.46, 30.15], [1.27, 12.45, 30.22], [2.18, 11.25, 28.47], [5.74, 0.33, 28.32], [4.42, 11.38, 28.31], [1.37, 9.09, 28.38], [1.92, 1.57, 26.47], [0.02, 10.31, 26.62], [4.31, 1.61, 26.37], [1.41, 12.46, 26.71], [2.4, 4.26, 46.33], [5.7, 6.99, 46.54], [4.41, 4.94, 46.97], [1.15, 2.45, 46.9], [2.05, 8.08, 45.03], [5.65, 3.7, 45.17], [4.31, 8.11, 44.91], [1.32, 5.82, 45.01], [2.13, 4.7, 43.13], [5.69, 6.94, 43.08], [4.38, 4.76, 43.15], [1.24, 2.55, 43.13], [2.09, 8.03, 41.29], [5.68, 3.64, 41.3], [4.35, 8.05, 41.29], [1.28, 5.85, 41.3], [2.09, 4.73, 39.44], [5.68, 6.94, 39.44], [4.35, 4.75, 39.44], [1.28, 2.55, 39.44], [2.09, 8.03, 37.59], [5.68, 3.64, 37.59], [4.35, 8.05, 37.59], [1.28, 5.85, 37.59], [2.09, 4.73, 35.74], [5.68, 6.94, 35.74], [4.35, 4.75, 35.74], [1.28, 2.55, 35.74], [2.09, 8.03, 33.88], [5.68, 3.64, 33.89], [4.35, 8.05, 33.88], [1.28, 5.85, 33.89], [2.09, 4.73, 32.03], [5.68, 6.94, 32.03], [4.35, 4.75, 32.03], [1.28, 2.55, 32.03], [2.13, 7.97, 30.24], [5.66, 3.67, 30.17], [4.38, 8.05, 30.14], [1.28, 5.84, 30.17], [2.16, 4.69, 28.33], [5.74, 6.91, 28.28], [4.41, 4.74, 28.23], [1.31, 2.54, 28.42], [1.95, 8.19, 26.25], [0.02, 3.55, 26.5], [4.34, 8.29, 26.28], [1.28, 5.8, 26.56]], "largest_force_eV_per_A": 0.066}, "notes_on_the_results": {"warnings": ["Alone, the slab of MgB₇ has states deep in its gap, as a face that isn't fully reconstructed does. Its bare levels, the dipole and the work may therefore be far from a real surface's, and so may the line-up where the crystals hardly bond.", "The joined cell has next to no gap in r²SCAN, so the offsets depend on how the states there are filled."]}, "run_times": ["structure search with the learned potential PET-MAD and D3 (288 atoms): 770 s on 16 vCPUs (AMD EPYC).", "r²SCAN+rVV10 potentials and edges of a bulk crystal in our DFT code, 2 runs (4 to 32 atoms): 6 to 11 s each on 16 vCPUs (AMD EPYC, Intel Xeon).", "HSE06 band edges of a bulk crystal in our DFT code, 2 runs (4 to 32 atoms): 11 to 22 s each on 16 vCPUs (Intel Xeon).", "r²SCAN+rVV10 relaxation of a slab in our DFT code, 3 runs (96 to 288 atoms): 150 to 1,447 s each on 16 vCPUs (Intel Xeon).", "r²SCAN+rVV10 single point of a slab in our DFT code, 3 runs (96 to 288 atoms): 69 to 580 s each on 16 vCPUs (Intel Xeon)."]}